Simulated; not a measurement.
{"material": "R3m InSe(0001) on P6₃/mmc BN(0001)", "family": "junctions of semiconductors and insulators", "design": {"substrate": "BN", "film": "InSe R3m", "fit": 1}, "method": "One abrupt interface between two stoichiometric slabs in vacuum, at 0 K, with the film strained to the substrate. Indices are on the axes of each space group's standard setting. Each crystal was relaxed beforehand in r²SCAN+rVV10 in VASP. The learned potential PET-MAD ranked its faces and endings, and with D3 chose the arrangement, and but for magnetic metals and some other magnets set the film's thinning and inner displacements and each slab's far face, which DFT holds as they are. r²SCAN+rVV10 in our DFT code (PAW, 480 eV, dipole correction) relaxed up to 6 Å on each side of the interface, and the same atoms of each slab alone, for up to three pairs of endings. The values are those of the pair with the highest work of separation less the cost of its two cuts, which is the potential's less what the bare slabs gain in DFT. Band edges are those of the unstrained bulk crystals in HSE06, plus any spin–orbit shift from r²SCAN in VASP, lined up by the atoms' potentials in each slab's middle, and followed to the interface along any field there.", "check_against_measurements": {"summary": "The valence offsets were compared with published measurements on 103 pairs, whatever face was measured, and the conduction offsets on 40, many of them derived from measured gaps. They were 0.91 and 0.93 eV off (root mean square). Half of the valence offsets were within 0.38 eV, but 19 missed by over 1 eV, and the worst by 3.9 eV. Sorted afterwards, those with a face that is said to be made neutral by a partly filled plane, or with a warning of a field, did no better than predicting no change, and those with a gap of over 6 eV were about 1.2 eV off. The work and the dipole are unchecked. About a fifth of the library was added after this comparison: most of its magnets, ordered alloys and semimetals, every crystal of over 24 atoms, and those with Pr, Nd or a noble gas.", "properties": {"valence offset": {"bar": "missed, with a mean error in a change of 0.92 eV, against a bar of 0.35 and 1.76 for predicting no change", "least_change_taken_as_resolved": "0.95 eV"}, "conduction offset": {"bar": "missed, with a mean error in a change of 0.70 eV, against a bar of 0.35 and 1.42 for predicting no change", "least_change_taken_as_resolved": "0.95 eV"}}}, "known_limit": "Our DFT code often warns that a k-mesh, which is shifted off Γ, lacks the crystal's symmetry. For 107 bulk crystals with that warning, the HSE06 gaps were within 0.1 eV of VASP's. Its effect on the slabs is untested.", "warnings": ["Nothing tests how far the two crystals would react in time, or whether this interface could be grown. Other faces, endings or oxygen contents can give very different values."], "substrate": {"formula": "BN", "space_group": "P6_3/mmc", "lattice_lengths_A": [2.502, 2.502, 6.471], "face": "(0001)", "cells_in_the_ending": 1, "outer_planes_before_relaxing": "BN, BN at 3.2 Å", "on_the_relaxed_bare_face": "each element's outermost atom lies at a depth of 0.0 Å for B and 0.0 Å for N", "hse06_gap_eV": 5.52, "r2scan_rvv10_gap_without_spin_orbit_coupling_eV": 4.72, "spin_orbit_coupling_included": false, "bare_ionisation_energy_eV": 6.59, "bare_electron_affinity_eV": 1.07}, "film": {"formula": "InSe", "space_group": "R3m", "lattice_lengths_A": [4.022, 4.022, 25.297], "face": "(0001)", "cells_in_the_ending": 1, "outer_planes_before_relaxing": "Se, In at 1.3 Å", "on_the_relaxed_bare_face": "each element's outermost atom lies at a depth of 0.0 Å for Se and 1.4 Å for In", "note": "The lattice lengths are the unstrained crystal's, and the bare levels the strained film's.", "hse06_gap_eV": 1.12, "r2scan_rvv10_gap_without_spin_orbit_coupling_eV": 0.8, "spin_orbit_coupling_included": true, "bare_ionisation_energy_eV": 5.59, "bare_electron_affinity_eV": 4.46}, "fit": "3 cells of InSe(0001) on 7 of BN(0001), with [1-100] along [5-4-10], in 38.0 Å² and 120 atoms; the film is strained by −5.0% and −5.0% in the plane and +3.2% along its normal", "values": {"valence_offset_eV": 1.23, "conduction_offset_eV": -3.17, "work_of_separation_J_per_m2": 0.29, "shortest_distance_across_A": 3.46, "interface_dipole_eV": 0.23, "alignment": "straddling (type I), with the lower conduction edge in InSe and the higher valence edge in InSe"}, "standard_errors": {}, "definitions": {"valence_offset_eV": "The film's valence edge less the substrate's.", "conduction_offset_eV": "The film's conduction edge less the substrate's.", "work_of_separation_J_per_m2": "The energy to part the interface into two relaxed slabs, with the film still strained.", "shortest_distance_across_A": "The shortest distance between an atom of the substrate and one of the film.", "interface_dipole_eV": "How far joining raises the film's levels against the substrate's, from where a common vacuum level puts them."}, "search": ["the learned potential PET-MAD, with D3's dispersion, relaxed 32 placings, and has a work of separation of 0.33 J/m² for this one", "BN ends, before relaxing and in one cell of its face, in BN, BN at 3.2 Å", "InSe ends, before relaxing and in one cell of its face, in Se, In at 1.3 Å"], "other_endings": [], "bonding": "shortest distance across 3.46 Å (Se–B, the film's atom first); contacts within 1.17 times their covalent radii and 0.7 Å of both atoms' shortest: none", "structure": {"cell_A": [[-1.251, 6.501, 0.0], [-5.005, -4.334, 0.0], [0.0, 0.0, 56.0]], "symbols": "B N B N B N B N B N B N B N B N B N B N B N B N B N B N B N B N B N B N B N B N B N B N B N B N B N B N B N B N B N B N B N B N B N B N B N B N B N B N B N B N B N B N Se In In Se Se In In Se Se In In Se Se In In Se Se In In Se Se In In Se Se In In Se Se In In Se Se In In Se", "substrate_atoms": 84, "positions_from_the_learned_potential_A": [[-3.74, -0.72, 6.55], [-2.49, -1.44, 6.55], [-2.51, -1.45, 9.87], [-3.76, -0.73, 9.87], [-3.75, -0.72, 13.24], [-2.5, -1.44, 13.24], [-2.5, -1.44, 16.47], [-3.75, -0.72, 16.47], [-3.74, -0.72, 19.84], [-2.49, -1.44, 19.83], [-2.49, -1.43, 23.16], [-3.74, -0.71, 23.17], [-4.99, 1.44, 6.55], [-3.74, 0.72, 6.55], [-3.76, 0.71, 9.87], [-5.01, 1.44, 9.87], [-5.0, 1.44, 13.24], [-3.75, 0.72, 13.24], [-3.75, 0.72, 16.47], [-5.0, 1.44, 16.47], [-4.99, 1.45, 19.84], [-3.74, 0.73, 19.83], [-3.74, 0.74, 23.16], [-5.0, 1.46, 23.16], [-2.49, 1.44, 6.55], [-1.23, 0.72, 6.55], [-1.26, 0.71, 9.87], [-2.51, 1.44, 9.87], [-2.5, 1.44, 13.24], [-1.25, 0.72, 13.24], [-1.25, 0.72, 16.47], [-2.5, 1.44, 16.47], [-2.49, 1.45, 19.84], [-1.24, 0.73, 19.83], [-1.24, 0.74, 23.16], [-2.49, 1.46, 23.14], [-3.74, 3.61, 6.55], [-2.49, 2.89, 6.55], [-2.51, 2.88, 9.87], [-3.76, 3.6, 9.87], [-3.75, 3.61, 13.24], [-2.5, 2.89, 13.24], [-2.5, 2.89, 16.47], [-3.75, 3.61, 16.47], [-3.74, 3.62, 19.84], [-2.49, 2.9, 19.83], [-2.49, 2.91, 23.14], [-3.74, 3.63, 23.14], [-4.99, -2.89, 6.55], [-4.99, 2.89, 6.55], [-5.01, 2.88, 9.87], [-5.01, -2.9, 9.87], [-5.0, -2.89, 13.24], [-5.0, 2.89, 13.24], [-5.0, 2.89, 16.47], [-5.0, -2.89, 16.47], [-4.99, -2.88, 19.84], [-4.99, 2.9, 19.83], [-4.99, 2.91, 23.16], [-5.0, -2.87, 23.17], [-1.23, 3.61, 6.55], [-4.99, -1.44, 6.55], [-5.01, -1.45, 9.87], [-1.26, 3.6, 9.87], [-1.25, 3.61, 13.24], [-5.0, -1.44, 13.24], [-5.0, -1.44, 16.47], [-1.25, 3.61, 16.47], [-1.24, 3.62, 19.84], [-4.99, -1.44, 19.83], [-5.0, -1.43, 23.16], [-1.24, 3.63, 23.14], [-1.23, -0.72, 6.55], [-1.23, 5.06, 6.55], [-1.26, 5.05, 9.87], [-1.26, -0.73, 9.87], [-1.25, -0.72, 13.24], [-1.25, 5.06, 13.24], [-1.25, 5.06, 16.47], [-1.25, -0.72, 16.47], [-1.24, -0.72, 19.84], [-1.24, 5.06, 19.83], [-1.24, 5.07, 23.16], [-1.24, -0.71, 23.16], [-6.04, 2.22, 49.45], [-5.21, -2.11, 48.08], [-5.21, -2.12, 45.31], [-3.54, -0.67, 43.93], [-5.21, -2.12, 40.75], [-1.88, 0.77, 39.38], [-1.88, 0.77, 36.6], [-5.21, -2.11, 35.23], [-1.88, 0.77, 32.05], [-2.29, 2.94, 30.68], [-3.55, -0.67, 27.92], [-1.88, 0.77, 26.54], [-2.29, 2.94, 49.45], [-2.7, 5.11, 48.08], [-2.71, 5.11, 45.31], [-6.05, 2.22, 43.93], [-2.71, 5.11, 40.75], [-4.38, 3.66, 39.38], [-4.38, 3.66, 36.6], [-2.71, 5.11, 35.23], [-4.38, 3.66, 32.05], [-3.55, -0.67, 30.69], [-6.05, 2.21, 27.92], [-4.39, 3.66, 26.54], [-3.54, -0.67, 49.45], [-3.96, 1.5, 48.08], [-3.96, 1.5, 45.31], [-2.29, 2.94, 43.93], [-3.96, 1.5, 40.75], [-5.63, 0.05, 39.38], [-5.63, 0.05, 36.6], [-3.96, 1.5, 35.23], [-5.63, 0.05, 32.05], [-6.05, 2.22, 30.68], [-2.3, 2.94, 27.91], [-5.63, 0.05, 26.54]], "relaxed_positions_A": [[-3.74, -0.72, 6.55], [-2.49, -1.44, 6.55], [-2.51, -1.45, 9.87], [-3.76, -0.73, 9.87], [-3.75, -0.72, 13.24], [-2.5, -1.44, 13.24], [-2.5, -1.44, 16.47], [-3.75, -0.72, 16.47], [-3.74, -0.72, 19.82], [-2.49, -1.44, 19.82], [-2.49, -1.43, 23.13], [-3.75, -0.71, 23.15], [-4.99, 1.44, 6.55], [-3.74, 0.72, 6.55], [-3.76, 0.71, 9.87], [-5.01, 1.44, 9.87], [-5.0, 1.44, 13.24], [-3.75, 0.72, 13.24], [-3.75, 0.72, 16.47], [-5.0, 1.44, 16.47], [-4.99, 1.45, 19.82], [-3.74, 0.73, 19.82], [-3.75, 0.74, 23.14], [-5.0, 1.46, 23.14], [-2.49, 1.44, 6.55], [-1.23, 0.72, 6.55], [-1.26, 0.71, 9.87], [-2.51, 1.44, 9.87], [-2.5, 1.44, 13.24], [-1.25, 0.72, 13.24], [-1.25, 0.72, 16.47], [-2.5, 1.44, 16.47], [-2.49, 1.45, 19.82], [-1.24, 0.73, 19.82], [-1.24, 0.74, 23.13], [-2.5, 1.46, 23.12], [-3.74, 3.61, 6.55], [-2.49, 2.89, 6.55], [-2.51, 2.88, 9.87], [-3.76, 3.6, 9.87], [-3.75, 3.61, 13.24], [-2.5, 2.89, 13.24], [-2.5, 2.89, 16.47], [-3.75, 3.61, 16.47], [-3.74, 3.62, 19.82], [-2.49, 2.9, 19.82], [-2.5, 2.91, 23.11], [-3.75, 3.63, 23.11], [-4.99, -2.89, 6.55], [-4.99, 2.89, 6.55], [-5.01, 2.88, 9.87], [-5.01, -2.9, 9.87], [-5.0, -2.89, 13.24], [-5.0, 2.89, 13.24], [-5.0, 2.89, 16.47], [-5.0, -2.89, 16.47], [-4.99, -2.88, 19.82], [-4.99, 2.9, 19.82], [-5.0, 2.91, 23.13], [-5.0, -2.87, 23.14], [-1.23, 3.61, 6.55], [-4.99, -1.44, 6.55], [-5.01, -1.45, 9.87], [-1.26, 3.6, 9.87], [-1.25, 3.61, 13.24], [-5.0, -1.44, 13.24], [-5.0, -1.44, 16.47], [-1.25, 3.61, 16.47], [-1.24, 3.62, 19.82], [-4.99, -1.44, 19.82], [-5.0, -1.43, 23.14], [-1.24, 3.63, 23.12], [-1.23, -0.72, 6.55], [-1.23, 5.06, 6.55], [-1.26, 5.05, 9.87], [-1.26, -0.73, 9.87], [-1.25, -0.72, 13.24], [-1.25, 5.06, 13.24], [-1.25, 5.06, 16.47], [-1.25, -0.72, 16.47], [-1.24, -0.72, 19.82], [-1.24, 5.06, 19.82], [-1.24, 5.07, 23.13], [-1.24, -0.71, 23.14], [-6.04, 2.22, 49.47], [-5.21, -2.11, 48.09], [-5.21, -2.12, 45.32], [-3.54, -0.67, 43.94], [-5.21, -2.12, 40.77], [-1.88, 0.77, 39.39], [-1.88, 0.77, 36.61], [-5.21, -2.12, 35.24], [-1.88, 0.77, 32.06], [-2.29, 2.94, 30.69], [-3.55, -0.67, 27.91], [-1.88, 0.77, 26.53], [-2.29, 2.94, 49.47], [-2.7, 5.11, 48.09], [-2.71, 5.11, 45.32], [-6.05, 2.22, 43.94], [-2.71, 5.11, 40.77], [-4.38, 3.66, 39.39], [-4.38, 3.66, 36.61], [-2.71, 5.11, 35.24], [-4.38, 3.66, 32.06], [-3.55, -0.67, 30.69], [-6.05, 2.22, 27.92], [-4.38, 3.66, 26.53], [-3.54, -0.67, 49.47], [-3.95, 1.5, 48.09], [-3.96, 1.5, 45.32], [-2.29, 2.94, 43.94], [-3.96, 1.49, 40.77], [-5.63, 0.05, 39.39], [-5.63, 0.05, 36.61], [-3.96, 1.5, 35.24], [-5.63, 0.05, 32.06], [-6.05, 2.22, 30.69], [-2.29, 2.94, 27.91], [-5.63, 0.05, 26.53]], "largest_force_eV_per_A": 0.023}, "run_times": ["structure search with the learned potential PET-MAD and D3 (120 atoms): 372 s on 16 vCPUs (Intel Xeon).", "r²SCAN+rVV10 potentials and edges of a bulk crystal in our DFT code, 2 runs (4 atoms): 3 to 8 s each on 16 vCPUs (AMD EPYC, Intel Xeon).", "HSE06 band edges of a bulk crystal in our DFT code, 2 runs (4 atoms): 4 to 13 s each on 16 vCPUs (AMD EPYC).", "r²SCAN+rVV10 relaxation of a slab in our DFT code, 3 runs (36 to 120 atoms): 25 to 153 s each on 16 vCPUs (AMD EPYC, Intel Xeon).", "r²SCAN+rVV10 single point of a slab in our DFT code, 3 runs (36 to 120 atoms): 22 to 78 s each on 16 vCPUs (AMD EPYC)."]}